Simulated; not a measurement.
{"film": "amorphous In–Ga–Zn oxide (In:Ga:Zn = 3:2:1)", "defect": "an oxygen vacancy", "series": "Oxygen vacancies in amorphous In–Ga–Zn oxide (In:Ga:Zn = 3:2:1), from site to site", "method": "Plane-wave PAW DFT in our DFT code, at the one k-point (¼, ¼, ¼) and at the film's own fixed lattice. r²SCAN found the structures, with the middle of a smooth cutoff at 330 eV in the searches and then at 540 eV. HSE06, DD-PBE0 and HISS are single points at those structures, at 510 eV. DD-PBE0 has 1/ε∞ = 0.267 of exact exchange, by the film's calculated ε∞, and HISS is a double range-separated hybrid. An even number of electrons was relaxed without spin, and then tested for a lower magnetic state in r²SCAN, but in the hybrids only at saddles with a narrow gap. \"HSE06, relaxed\" is no single point, but has each structure converged again in HSE06. At each charge DFT relaxed starting structures about the site, and for a full shell that stayed there a learned potential proposed more. The lowest form at the site was taken, which needn't be the lowest in the cell. Where hops were searched, it then settled, step by step, into any lower minimum that it reaches with its electrons kept, either over less than 0.2 eV or, if that minimum is no hop away, by a way no higher than its lowest hop. Values are for the settled form unless they say otherwise. A vacancy lies at that O site of the perfect film which is left over when all O are matched to those by the least movement, so it can move while trapped electrons stay on some of the same metals. An ionised one often settles at another site, and its main level then includes that move. Annealing, which wasn't done, would let an ionised one find lower sites and the glass close up further about it, and so raise its levels. A hop moves an O or H by over 1.5 Å to another site, or changes what an H is bonded to. It keeps any trapped electrons at every minimum and saddle on its way, and in r²SCAN has a barrier back of at least 0.15 eV. Its barrier is r²SCAN's highest saddle over the start, with no zero-point energy or correction for images. Where it has several, those within 0.1 eV of that one were tested too, and some lower ones, as where its prefactor is large. Its rate adds the waiting time over any of them that lengthens the wait by a quarter or more in some method. An untested one may still be the slowest. A rate is along that one way, and counts no time in any minimum but the start. A hop's end may fall further. A single hop may be undone, so these aren't the activation energies of diffusion. Climbing-image nudged elastic bands (NEBs) ran towards the likeliest neighbouring minima. A saddle was sought at each hump, and any that converged was relaxed down both sides, until saddles, or NEBs with no hump, joined the two ends, or a few rounds had run. The lowest hops found are given, with each sort of end in turn. Rates are from harmonic transition-state theory with quantum modes and no thermal expansion, times Skodje and Truhlar's tunnelling factor for a parabolic barrier. A prefactor is one saddle's rate divided by exp(−barrier/kT), so it includes the zero-point energy, which the barrier leaves out. Every method's rate has r²SCAN's prefactor, in which any other mode within 15 cm⁻¹ of zero counts as 15. The modes are the whole cell's, at the lower cutoff. Structures and charges are r²SCAN's. In, Ga and Zn count as bonded to O within 2.65, 2.35 and 2.5 Å, and to H within 2.45, 2.2 and 2.25. A bond to O is broken or made if it passes that by 0.15 Å on both sides. Coordinates are in Å from the O, the vacant site, the H or the middle of two H.", "film's_making": "The film is modelled by 8 cubic, periodic and stoichiometric cells of 174 atoms, with no surface and no hydrogen of their own. A learned potential cooled each from a melt, at 10 K/ps from 1,900 to 700 K, at no pressure. r²SCAN relaxed the cells to zero pressure, though a cube keeps a shear stress of about 1 GPa, and aged them: it put a vacancy (neutral, and +2) or a proton at each O, or a hydride beside each metal atom, relaxed, undid that and relaxed again, and kept any form that was over 0.04 eV lower with no O–O or metal–metal bond. A wider search can still find lower ones. A sputtered or ALD film isn't made so, and its structure may differ.", "known_errors": "At 34 sites r²SCAN's search was repeated with twice the effort and another seed. Of their 50 lowest barriers, 37 stayed within 0.05 eV. The rest moved by a median of 24%, and three several-fold, mostly as the defect began in another form. At the full cutoff and with opposite finite differences, 12 hops' r²SCAN prefactors moved by 0.08 of a decade (root mean square; 20%), but the harmonic approximation itself wasn't tested. Converged again in cells eight times as large, in r²SCAN at the lower cutoff, 61 barriers moved by 0.10 eV (root mean square; 12% of their mean), and most where the defect rearranges the film widely. Nine more had saddles whose filled level lay over r²SCAN's conduction edge or within 0.3 eV of it, and at least four of those ionised. Even with their electrons kept at the defect, the nine fell by 25% on average (17% in HSE06 at those structures), and two by over 75%. At the same structures, 31 r²SCAN barriers differed in VASP by 0.05 eV (root mean square; 6%). Against the RPA at the same structures, 36 barriers of defects with H were on average 12% lower in r²SCAN, and 7 to 8% in HSE06 and DD-PBE0, while HISS's scattered by 12%. For 24 of bare vacancies, the root mean square difference was 5% in HSE06 and DD-PBE0, 10% in r²SCAN and 14% in HISS. ", "lab_check": "We found no measured barrier or rate that is known to be this defect's, so these values are unchecked. Models of films' anneals and transistors' drift that were built on like calculations have missed their tests against measurements.", "cell": {"atoms": "In36 Ga24 Zn12 O102", "side_Å": 13.03, "film's_density_g/cm³": 6.15}, "site": "cell 4, site 166 (In3Ga), an O that was chosen at random, apart from its cell's others", "charges": [{"charge": "+2", "start": {"vacant_O_site_in_the_perfect_film,_which_isn't_the_chosen_one": {"its_metals_(and_how_many_O_each_has)": "In at 2.03 Å (7 O), In at 2.07 Å (6 O), In at 2.07 Å (6 O)", "Bader_charge_e": -1.26, "electron's_potential_energy_over_the_mean_at_O_eV": 0.39}}, "search": "19 relaxations at neighbouring places, 103 NEBs and 117 saddles", "hops": [{"hop": "the vacancy moves", "saddles_on_the_way": 3, "film's_change": {"furthest_move": "O by 2.43 Å", "move_over_0.5_Å": "6 O and 1 Zn", "bonds_broken": "4 In–O, 2 Ga–O and 1 Zn–O", "bonds_made": "6 In–O and 2 Zn–O"}, "saddle": {"its_unstable_mode_moves_most": "O", "moving_O's_metals": "In at 1.97 Å (5 O), In at 2.05 Å (6 O)", "atoms_within_3.5_Å_of_the_moving_O_xyz": "O 0.00 0.00 0.00; In 1.94 0.20 -0.33; In -1.54 0.93 0.99; O -2.21 -1.23 1.24; In -1.47 0.31 -2.38; O 1.65 -1.44 -1.89; O -0.57 2.04 -2.22; O -2.95 0.89 -0.69; O -1.71 -1.71 -2.18; Zn -2.40 -2.26 -0.29; O -0.81 3.05 1.23; O -1.22 0.36 3.16; In 0.09 -2.77 -2.09", "imaginary_wavenumber_cm⁻¹": 119}, "end": {"metals_about_the_emptied_site": "InGa2"}, "end_over_the_start_eV": {"r²SCAN": -1.19, "HSE06": -1.13, "DD-PBE0": -1.13, "HISS": -1.12, "HSE06, relaxed": -1.17}, "barrier_eV": {"r²SCAN": 0.63, "HSE06": 0.69, "DD-PBE0": 0.7, "HISS": 0.8, "HSE06, relaxed": 0.7}, "barrier's_range_across_methods": {"eV": 0.17, "percent_of_their_mean": 24}, "zero-point_change_eV": -0.04, "rates": {"100 °C": {"prefactor_THz": 29.0, "log10_of_the_rate_per_second": {"r²SCAN": 4.9, "HSE06": 4.2, "DD-PBE0": 4.1, "HISS": 2.7, "HSE06, relaxed": 4.0}, "range_in_decades": 2.3}, "250 °C": {"prefactor_THz": 26.0, "log10_of_the_rate_per_second": {"r²SCAN": 7.3, "HSE06": 6.8, "DD-PBE0": 6.7, "HISS": 5.7, "HSE06, relaxed": 6.6}, "range_in_decades": 1.6}, "400 °C": {"prefactor_THz": 24.0, "log10_of_the_rate_per_second": {"r²SCAN": 8.7, "HSE06": 8.2, "DD-PBE0": 8.2, "HISS": 7.4, "HSE06, relaxed": 8.1}, "range_in_decades": 1.3}}}, {"hop": "the vacancy moves", "saddles_on_the_way": 2, "film's_change": {"furthest_move": "O by 2.11 Å", "move_over_0.5_Å": "3 O and 1 In", "bonds_broken": "3 In–O", "bonds_made": "3 In–O"}, "saddle": {"its_unstable_mode_moves_most": "O", "moving_O's_metals": "In at 1.96 Å (5 O), In at 2.03 Å (6 O)", "atoms_within_3.5_Å_of_the_moving_O_xyz": "O 0.00 0.00 0.00; In 1.88 0.03 -0.54; In -1.68 0.84 0.76; O -2.39 -1.28 0.97; O 1.51 -1.54 -2.11; O -2.78 0.89 -1.11; In 1.72 -1.01 2.54; O -0.98 2.98 1.10; In -1.64 0.31 -2.87; O -1.47 0.26 2.99; O 3.01 0.48 1.38; O 0.05 -2.28 2.46; O 2.48 1.92 -1.37; Zn -2.51 -2.34 -0.57; Ga -1.65 -1.56 2.66", "imaginary_wavenumber_cm⁻¹": 151}, "end": {"metals_about_the_emptied_site": "In4"}, "end_over_the_start_eV": {"r²SCAN": 0.06, "HSE06": 0.07, "DD-PBE0": 0.07, "HISS": 0.1, "HSE06, relaxed": 0.07}, "barrier_eV": {"r²SCAN": 0.73, "HSE06": 0.75, "DD-PBE0": 0.76, "HISS": 0.8, "HSE06, relaxed": 0.75}, "barrier's_range_across_methods": {"eV": 0.08, "percent_of_their_mean": 10}, "zero-point_change_eV": -0.03, "rates": {"100 °C": {"prefactor_THz": 43.0, "log10_of_the_rate_per_second": {"r²SCAN": 3.8, "HSE06": 3.4, "DD-PBE0": 3.4, "HISS": 2.8, "HSE06, relaxed": 3.5}, "range_in_decades": 1.1}, "250 °C": {"prefactor_THz": 42.0, "log10_of_the_rate_per_second": {"r²SCAN": 6.6, "HSE06": 6.4, "DD-PBE0": 6.3, "HISS": 5.9, "HSE06, relaxed": 6.4}, "range_in_decades": 0.8}, "400 °C": {"prefactor_THz": 41.0, "log10_of_the_rate_per_second": {"r²SCAN": 8.2, "HSE06": 8.0, "DD-PBE0": 7.9, "HISS": 7.6, "HSE06, relaxed": 8.0}, "range_in_decades": 0.6}}}, {"hop": "the vacancy moves", "saddles_on_the_way": 9, "at_the_highest": "a rearrangement on the way", "film's_change": {"furthest_move": "O by 2.94 Å", "move_over_0.5_Å": "8 O, 2 Zn, 1 Ga and 2 In", "bonds_broken": "7 In–O, 2 Ga–O and 5 Zn–O", "bonds_made": "5 In–O, 2 Ga–O and 2 Zn–O"}, "saddle": {"its_unstable_mode_moves_most": "Ga", "moving_O's_metals": "In at 2.14 Å (5 O), In at 2.15 Å (5 O), In at 2.26 Å (5 O)", "atoms_within_3.5_Å_of_the_moving_O_xyz": "O 0.00 0.00 0.00; In 0.26 1.95 0.83; In -1.71 -0.61 -1.17; In 2.03 -0.24 -0.94; Ga 0.85 -1.41 1.75; O 2.31 1.55 0.16; O 1.35 0.17 2.46; O 1.98 -1.98 0.42; O 1.13 -0.53 -2.74; O -2.41 -1.76 0.48; Zn 0.08 1.25 -2.94; O -1.71 2.72 0.17; O -1.74 1.01 -2.72; O -0.42 -2.67 2.07", "imaginary_wavenumber_cm⁻¹": 137}, "end": {"metals_about_the_emptied_site": "In3Zn"}, "end_over_the_start_eV": {"r²SCAN": 0.39, "HSE06": 0.2, "DD-PBE0": 0.18, "HISS": -0.05, "HSE06, relaxed": 0.19}, "barrier_eV": {"r²SCAN": 0.82, "HSE06": 0.76, "DD-PBE0": 0.76, "HISS": 0.74, "HSE06, relaxed": 0.73}, "barrier's_range_across_methods": {"eV": 0.1, "percent_of_their_mean": 13}, "zero-point_change_eV": 0.02, "other_saddles_that_slow_it": [{"over_r²SCAN's_highest_eV": {"r²SCAN": -0.08, "HSE06": -0.29, "DD-PBE0": -0.33, "HISS": -0.62}, "imaginary_wavenumber_cm⁻¹": 65, "zero-point_change_eV": 0.13, "prefactor_THz": {"100 °C": 0.024, "250 °C": 0.044, "400 °C": 0.057}}], "rates": {"100 °C": {"prefactor_THz": 1.8, "log10_of_the_rate_per_second": {"r²SCAN": 0.3, "HSE06": 2.0, "DD-PBE0": 2.0, "HISS": 2.3, "HSE06, relaxed": 2.4}, "range_in_decades": 2.1}, "250 °C": {"prefactor_THz": 1.9, "log10_of_the_rate_per_second": {"r²SCAN": 3.5, "HSE06": 5.0, "DD-PBE0": 5.0, "HISS": 5.2, "HSE06, relaxed": 5.2}, "range_in_decades": 1.8}, "400 °C": {"prefactor_THz": 2.0, "log10_of_the_rate_per_second": {"r²SCAN": 5.2, "HSE06": 6.5, "DD-PBE0": 6.6, "HISS": 6.8, "HSE06, relaxed": 6.8}, "range_in_decades": 1.6}}, "notes": ["Its rates count the other saddle given too, while the barrier and the prefactor beside them are those of r²SCAN's highest alone. A height over it is from single points at both saddles, as the search left them, with spin tested only at a narrow gap. Relaxed HSE06 takes HSE06's."]}], "notes": ["The search ended while the defect was still finding lower forms, so few of this one's hops were tried."]}, {"charge": "0", "start": {"vacant_O_site_in_the_perfect_film": {"its_metals_(and_how_many_O_each_has)": "Ga at 1.82 Å (4 O), In at 2.15 Å (6 O), In at 2.35 Å (6 O), In at 2.52 Å (7 O)", "Bader_charge_e": -1.31, "electron's_potential_energy_over_the_mean_at_O_eV": -0.0}, "trapped_electrons": {"of_the_highest_filled_level": "Ga with 3 O has 27% (and gains 0.76 e), In with 5 O has 14% (and gains 0.37 e)", "closest_of_those_metals": "Ga–In at 3.07 Å, against 3.61 in the perfect film"}}, "search": "12 relaxations at neighbouring places, 11 NEBs and 11 saddles", "ionising": "It can give electrons to the conduction band. In r²SCAN the lowest such way found has its top 0.47 eV over the start. That is only an upper bound, and has no rate, since the band lies well over its true edge at this k-point. That way is lower than any hop that was found at this charge, so in r²SCAN it would probably ionise first.", "hops": [{"hop": "the vacancy moves", "saddles_on_the_way": 1, "film's_change": {"furthest_move": "O by 2.57 Å", "move_over_0.5_Å": "1 O", "bonds_broken": "1 In–O", "bonds_made": "1 In–O and 1 Ga–O"}, "saddle": {"its_unstable_mode_moves_most": "O", "moving_O's_metals": "In at 2.09 Å (6 O), In at 2.10 Å (5 O), Ga at 2.27 Å (4 O), In at 2.55 Å (6 O)", "atoms_within_3.5_Å_of_the_moving_O_xyz": "O 0.00 0.00 0.00; In 0.49 -0.87 -1.84; In 0.33 -1.58 1.35; Ga 1.68 1.52 0.03; In -2.45 0.19 -0.67; O 1.40 -2.49 -0.28; O 1.27 1.16 -2.36; O 0.47 2.92 -0.13; O -1.45 0.03 -2.61; O -0.16 -0.56 3.14; O -2.77 -0.30 1.59; O -2.31 2.30 -0.13; O 2.25 1.79 1.81; O -0.82 1.93 2.72", "imaginary_wavenumber_cm⁻¹": 186}, "end": {"trapped_electrons": {"of_the_highest_filled_level": "In with 5 O has 23% (and gains 0.70 e), In with 5 O has 9% (and gains 0.25 e), In with 5 O has 7% (and gains 0.18 e)", "closest_of_those_metals": "In–In at 2.95 Å, against 3.14 in the perfect film"}, "metals_about_the_emptied_site": "In3"}, "end_over_the_start_eV": {"r²SCAN": -0.54, "HSE06": -0.57, "DD-PBE0": -0.57, "HISS": -0.6, "HSE06, relaxed": -0.59}, "barrier_eV": {"r²SCAN": 0.55, "HSE06": 0.7, "DD-PBE0": 0.8, "HISS": 1.08, "HSE06, relaxed": 0.62}, "barrier's_range_across_methods": {"eV": 0.53, "percent_of_their_mean": 71}, "zero-point_change_eV": -0.05, "rates": {"100 °C": {"prefactor_THz": 130.0, "log10_of_the_rate_per_second": {"DD-PBE0": 3.3, "HSE06, relaxed": 5.8}, "range_in_decades": 2.4}, "250 °C": {"prefactor_THz": 110.0, "log10_of_the_rate_per_second": {"DD-PBE0": 6.3, "HSE06, relaxed": 8.1}, "range_in_decades": 1.7}, "400 °C": {"prefactor_THz": 99.0, "log10_of_the_rate_per_second": {"DD-PBE0": 8.0, "HSE06, relaxed": 9.4}, "range_in_decades": 1.4}}, "notes": ["At the saddle, in r²SCAN, HSE06 and HISS, the highest filled level lies over the conduction edge or within 0.3 eV of it, so in a larger cell the band may take its electrons."]}]}], "note_on_the_runs": "A run of rough relaxations has up to four, with the time of all and the steps of the longest.", "run_times": ["rough r²SCAN relaxations of a search, in our DFT code, 9 runs (173 atoms): 225 to 473 s each on 8 vCPUs (AMD EPYC, Intel Xeon).", "rough r²SCAN bands, with their saddles and descents, in our DFT code, 114 runs (173 atoms): 113 to 1,724 s each on 8 vCPUs (AMD EPYC, Intel Xeon).", "r²SCAN saddle search and single point, in our DFT code, 4 runs (173 atoms): 248 to 382 s each on 8 vCPUs (AMD EPYC, AMD EPYC 9755).", "single points in HSE06, DD-PBE0, HISS, with the search for lower states, in our DFT code, 8 runs (173 atoms): 39 to 122 s each on one H100.", "HSE06 saddle search and single point, in our DFT code, 4 runs (173 atoms): 32 to 79 s each on one H100.", "r²SCAN relaxation and single point, in our DFT code, 5 runs (173 atoms): 254 to 531 s each on 8 vCPUs (AMD EPYC, Intel Xeon).", "HSE06 relaxation and single point, in our DFT code, 4 runs (173 atoms): 24 to 34 s each on one H100.", "the whole cell's rough r²SCAN force constants, by finite differences, in our DFT code, 7 runs (173 atoms): 219 to 248 s each on one H100.", "single points in r²SCAN, HSE06, DD-PBE0, HISS, with the search for lower states, in our DFT code, 2 runs (173 atoms): 42 to 47 s each on one H100."]}